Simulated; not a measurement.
{"property": "local vibrational modes of a defect", "host": "silicon", "formula": "Si", "defect": "Pt on a site of Si paired with an interstitial Li", "symbol": "Pt_Si–Li_i", "charge": "+1", "space_group_of_the_host": "Fd-3m", "series": ["Local modes of an interstitial Li paired with another defect, in silicon", "Local modes of Pt_Si–Li_i in silicon, by charge", "Local modes of Pt_Si–Li_i(+1) across hosts"], "method": "Every value is calculated by DFT, and not measured, in the plane-wave PAW program VASP 6.6.1, and is in the meta-GGA r²SCAN unless it's under another method's name. The cell has 216 sites, on the lattice of r²SCAN in our DFT code, with one mean-value k-point, a cutoff of 500 eV and the PAW files Li_sv_GW, Pt_sv_GW and Si. Its charge has a uniform background, and its forces no correction for that. Each run began with a rough one in PBEsol, from neutral atoms, whose mismatch in charge can set off a BRMIX warning there. The form and spin that it starts from were the lowest at this charge in HSE06, in a search of many sites, shapes and spins in our DFT code, on an earlier build, in which this charge is stable for some Fermi levels. That leaves out states whose carrier spreads into the host's bands. Such a search misses a lower form in about 4% of cases. r²SCAN relaxed that start, and moved the light atom (Li#1) by ±0.02 Å along three axes. The other force constants began as the perfect supercell's in r²SCAN, with guessed springs for new bonds. Those that a local mode needs were then calculated, by further moves along it, until at least 95% of it lay along calculated moves. That analysis is by our own code. To compare methods, r²SCAN, the screened hybrid HSE06 and the GGAs PBEsol and RPBE were each set to relax the defect in a cell of 64 sites with one k-point, and to move one light atom there along its stiffest axis. All keep that one lattice. Each method's own would change its values. There is no dispersion term, spin–orbit coupling, temperature or zero-point expansion of the lattice.", "lab_check": "For modes of heavier atoms, r²SCAN passed a check against 45 measured lines in semiconductors, with none in an oxide. It found no mode for one. Its harmonic values of the rest were 2.0% off on average and 9% at worst, and its changes between defects in one host were 8% off, with the right sign in 269 of the 270 that were over 3%. HSE06 was about 2% off, and PBEsol and RPBE 3 to 4% too low. Over both H and heavier atoms, 45 isotope shifts were 4.6% off. Most of the measured lines were read in abstracts, reviews and tables, and no mode in a gap of the host's bands was among them.", "known_error": "In four defects in silicon, a 2×2×2 k-mesh changed the local modes in this cell by at most 1.3%. But it changed the two of H beside Pt by 6% and 25%, and H beside Ag didn't converge on it, so a defect with a deep level and a soft bond can be much further off. Harder PAW files at 950 eV changed 115 defects' modes by 0.5% on average and 7% at most. Moving every atom changed three defects' by at most 0.2%. A mode near a band's edge can count as local in one cell and not in another, and one can be missed if it's weakly localised, above all in a gap, or if it lies mostly on a displaced neighbour. Under 1,000 cm⁻¹ HSE06's values, which come from its forces, are now and then rough. ", "definitions": "A local mode here lies outside the perfect crystal's phonon bands (over 1% above their top, or in a gap and 2.5% clear of them), and has at least 30% of its kinetic energy on the light atoms and their neighbours. The defect's other atoms may have modes of their own, which are given apart, and only where they were calculated and lie over 2% above the bands. The point group is that of the atoms within about 3 Å of the defect, to 0.05 Å. Modes that it makes degenerate are given as one, at their mean, since the cell's shape and its k-points can split them, and can lower the point group too. Wavenumbers are harmonic unless they're called anharmonic, and are for each element's commonest isotope. Whether a mode shows in infrared absorption or Raman scattering isn't calculated. A light atom's force constants and own wavenumbers are with every other atom held, along its three principal axes, and aren't lines of a spectrum. Its quartiles are those of the wavenumbers among which its kinetic energy along that axis is shared once all atoms move. Inside the host's bands these are rough, since they rest mostly on the perfect crystal's force constants, and are no sharp lines. A small v is a vacancy.", "notes": ["In the search another spin lay within about 0.1 eV, so its spin is undecided."], "structure_in_r²SCAN": {"shape": "One Li lies between the sites, with 9 Si at 2.44 to 2.73 Å and 1 Pt at 2.54 Å. One Pt lies on a 4-fold site of Si, with 4 Si at 2.35 to 2.36 Å and 1 Li at 2.54 Å. Those two atoms are 2.54 Å apart.", "point_group": "C3v", "atoms_Å": {"Li#1": "0.000 0.000 0.000", "Si#2": "-1.395 1.432 1.395", "Si#3": "1.429 -1.399 1.400", "Si#4": "-1.403 -1.402 -1.428", "Pt#5": "1.467 1.462 -1.470", "Si#6": "0.028 0.025 -2.666", "Si#7": "2.667 0.030 -0.030", "Si#8": "0.038 2.674 -0.036", "Si#9": "-2.727 0.019 -0.017", "Si#10": "0.018 0.019 2.728", "Si#11": "0.017 -2.728 -0.017"}, "largest_force_left_eV/Å": 0.006}, "electrons_in_r²SCAN": {"net_spin_μB": 0, "least_gap_within_one_spin_at_the_k_point_eV": 0.49, "energies_of_other_net_spins_above_it_unrelaxed_with_64_sites_and_one_k_point_eV": {"2 μB": 0.65}}, "top_of_the_host's_phonon_bands_in_r²SCAN": "519 cm⁻¹, from the force constants of a perfect cell of 216 sites.", "local_modes": "In r²SCAN none was found about Li#1, whose motion is shared among the host's own modes, or only weakly localised.", "light_atoms_in_r²SCAN": [{"atom": "Li#1", "neighbours_Å": {"Si#2": 2.438, "Si#3": 2.441, "Si#4": 2.444, "Pt#5": 2.539, "Si#6": 2.666, "Si#7": 2.668, "Si#8": 2.675, "Si#9": 2.727, "Si#10": 2.728, "Si#11": 2.728}, "principal_axes": [{"axis": "-0.56 -0.44 0.70", "force_constant_eV/Å²": 4.79, "own_wavenumber_cm⁻¹": 431, "quartiles_cm⁻¹": [400, 420, 490]}, {"axis": "-0.81 0.16 -0.56", "force_constant_eV/Å²": 4.37, "own_wavenumber_cm⁻¹": 411, "quartiles_cm⁻¹": [360, 390, 480]}, {"axis": "-0.14 0.88 0.45", "force_constant_eV/Å²": 4.35, "own_wavenumber_cm⁻¹": 410, "quartiles_cm⁻¹": [360, 390, 480]}]}], "own_wavenumber_of_Li#1_along_its_stiffest_axis": {"by_method_with_64_sites_and_one_k_point_cm⁻¹": {"r²SCAN": 426, "HSE06": 428, "PBEsol": 422, "RPBE": 427}, "methods'_range_as_%_of_their_mean": 1.4}, "bonds_by_method_with_64_sites_and_one_k_point_Å": {"mean from Li#1 to Si#2, Si#3 and Si#4": {"r²SCAN": 2.429, "HSE06": 2.427, "PBEsol": 2.432, "RPBE": 2.433}}, "host_crystal": {"primitive_cell_Å": ["0.0000 2.7221 -2.7221", "-2.7221 -2.7221 0.0000", "0.0000 2.7221 2.7221"], "supercell_matrices": {"216 sites": [[-3, -6, -3], [-3, 0, 3], [-3, 0, -3]], "64 sites": [[-2, -4, -2], [-2, 0, 2], [-2, 0, -2]]}}, "run_times": ["r²SCAN relaxation, force constants and local modes, in VASP, in the main cell (217 atoms): 7,032 s on 32 vCPUs (Intel Xeon).", "r²SCAN relaxation and displacements, in VASP, in the small cell (65 atoms): 333 s on 16 vCPUs (AMD EPYC).", "HSE06 relaxation and displacements, in VASP, in the small cell (65 atoms): 746 s on 16 vCPUs (AMD EPYC).", "PBEsol relaxation and displacements, in VASP, in the small cell (65 atoms): 117 s on 16 vCPUs (AMD EPYC).", "RPBE relaxation and displacements, in VASP, in the small cell (65 atoms): 123 s on 16 vCPUs (AMD EPYC).", "r²SCAN single point at another spin, in VASP, in the small cell (65 atoms): 87 s on 16 vCPUs (Intel Xeon)."]}